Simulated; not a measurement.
{"material": "P6₃/mmc WSe₂(0001) on P6₃/mmc Al₅C₃N(0001)", "family": "junctions of semiconductors and insulators", "design": {"substrate": "Al5C3N", "film": "WSe2", "fit": 1}, "method": "One abrupt interface between two stoichiometric slabs in vacuum, at 0 K, with the film strained to the substrate. Indices are on the axes of each space group's standard setting. Each crystal was relaxed beforehand in r²SCAN+rVV10 in VASP. The learned potential PET-MAD ranked its faces and endings, and with D3 chose the arrangement, and but for magnetic metals and some other magnets set the film's thinning and inner displacements and each slab's far face, which DFT holds as they are. r²SCAN+rVV10 in our DFT code (PAW, 480 eV, dipole correction) relaxed up to 6 Å on each side of the interface, and the same atoms of each slab alone, for up to three pairs of endings. The values are those of the pair with the highest work of separation less the cost of its two cuts, which is the potential's less what the bare slabs gain in DFT. Band edges are those of the unstrained bulk crystals in HSE06, plus any spin–orbit shift from r²SCAN in VASP, lined up by the atoms' potentials in each slab's middle, and followed to the interface along any field there.", "check_against_measurements": {"summary": "The valence offsets were compared with published measurements on 103 pairs, whatever face was measured, and the conduction offsets on 40, many of them derived from measured gaps. They were 0.91 and 0.93 eV off (root mean square). Half of the valence offsets were within 0.38 eV, but 19 missed by over 1 eV, and the worst by 3.9 eV. Sorted afterwards, those with a face that is said to be made neutral by a partly filled plane, or with a warning of a field, did no better than predicting no change, and those with a gap of over 6 eV were about 1.2 eV off. The work and the dipole are unchecked. About a fifth of the library was added after this comparison: most of its magnets, ordered alloys and semimetals, every crystal of over 24 atoms, and those with Pr, Nd or a noble gas.", "properties": {"valence offset": {"bar": "missed, with a mean error in a change of 0.92 eV, against a bar of 0.35 and 1.76 for predicting no change", "least_change_taken_as_resolved": "0.95 eV"}, "conduction offset": {"bar": "missed, with a mean error in a change of 0.70 eV, against a bar of 0.35 and 1.42 for predicting no change", "least_change_taken_as_resolved": "0.95 eV"}}}, "warnings": ["Nothing tests how far the two crystals would react in time, or whether this interface could be grown. Other faces, endings or oxygen contents can give very different values."], "substrate": {"formula": "Al5C3N", "space_group": "P6_3/mmc", "lattice_lengths_A": [3.322, 3.322, 20.757], "face": "(0001)", "cells_in_the_ending": 1, "outer_planes_before_relaxing": "AlC, Al at 2.2 Å", "on_the_relaxed_bare_face": "each element's outermost atom lies at a depth of 0.0 Å for Al, 0.2 Å for C and 8.4 Å for N", "hse06_gap_eV": 2.3, "r2scan_rvv10_gap_without_spin_orbit_coupling_eV": 1.8, "spin_orbit_coupling_included": false, "bare_ionisation_energy_eV": 4.83, "bare_electron_affinity_eV": 2.53}, "film": {"formula": "WSe2", "space_group": "P6_3/mmc", "lattice_lengths_A": [3.299, 3.299, 13.083], "face": "(0001)", "cells_in_the_ending": 1, "outer_planes_before_relaxing": "Se, W at 1.7 Å", "on_the_relaxed_bare_face": "each element's outermost atom lies at a depth of 0.0 Å for Se and 1.7 Å for W", "note": "The lattice lengths are the unstrained crystal's, and the bare levels the strained film's.", "hse06_gap_eV": 1.42, "r2scan_rvv10_gap_without_spin_orbit_coupling_eV": 1.12, "spin_orbit_coupling_included": true, "bare_ionisation_energy_eV": 5.15, "bare_electron_affinity_eV": 3.73}, "fit": "1 cell of WSe₂(0001) on 1 of Al₅C₃N(0001), with [2-1-10] along [11-20], in 9.6 Å² and 30 atoms; the film is strained by +0.7% and +0.7% in the plane and +0.0% along its normal", "values": {"valence_offset_eV": -0.44, "conduction_offset_eV": -1.33, "work_of_separation_J_per_m2": 0.54, "shortest_distance_across_A": 2.86, "interface_dipole_eV": -0.13, "alignment": "staggered (type II), with the lower conduction edge in WSe₂ and the higher valence edge in Al₅C₃N"}, "standard_errors": {}, "definitions": {"valence_offset_eV": "The film's valence edge less the substrate's.", "conduction_offset_eV": "The film's conduction edge less the substrate's.", "work_of_separation_J_per_m2": "The energy to part the interface into two relaxed slabs, with the film still strained.", "shortest_distance_across_A": "The shortest distance between an atom of the substrate and one of the film.", "interface_dipole_eV": "How far joining raises the film's levels against the substrate's, from where a common vacuum level puts them."}, "search": ["the learned potential PET-MAD, with D3's dispersion, relaxed 32 placings of 2 pairs of endings, and has a work of separation of 0.76 J/m² for this one", "Al₅C₃N ends, before relaxing and in one cell of its face, in AlC, Al at 2.2 Å", "WSe₂ ends, before relaxing and in one cell of its face, in Se, W at 1.7 Å"], "other_endings": ["in the same DFT with Al₅C₃N ending in AlN, AlC at 2.1 Å, which ranks 0.07 J/m² behind: valence offset −0.13 eV, conduction offset −1.02 eV, dipole −0.25 eV and work of separation 0.46 J/m², with a bare ionisation energy of 5.27 eV for Al₅C₃N and Se–Al nearest across (its joined cell's furthest atom, of Al, moved 0.09 Å)"], "bonding": "shortest distance across 2.86 Å (Se–Al, the film's atom first); contacts within 1.17 times their covalent radii and 0.7 Å of both atoms' shortest: none", "structure": {"cell_A": [[3.322, 0.0, 0.0], [-1.661, 2.877, 0.0], [0.0, 0.0, 60.48]], "symbols": "Al N Al C Al C Al C Al Al N Al C Al C Al C Al Se W Se Se W Se Se W Se Se W Se", "substrate_atoms": 18, "positions_from_the_learned_potential_A": [[1.66, 0.96, 8.01], [-1.66, 2.87, 7.87], [1.66, 2.87, 9.9], [1.66, 0.96, 10.22], [1.66, 0.96, 12.13], [0.0, 0.0, 13.12], [-0.0, 1.92, 14.12], [-0.0, 1.92, 16.03], [0.0, 0.0, 16.32], [-0.0, 1.92, 18.31], [0.0, 0.0, 18.31], [0.0, 0.0, 20.3], [-0.0, 1.92, 20.6], [0.0, 1.92, 22.51], [-0.0, 0.0, 23.49], [1.66, 0.96, 24.51], [1.66, 0.96, 26.43], [1.66, 2.88, 26.72], [0.0, 1.92, 52.61], [0.0, 0.01, 50.95], [0.0, 1.92, 49.3], [3.32, 0.01, 45.98], [-0.01, 1.93, 44.32], [3.32, 0.01, 42.66], [-0.01, 1.93, 39.44], [3.32, 0.01, 37.78], [-0.01, 1.93, 36.12], [0.0, 0.01, 32.84], [0.0, 1.93, 31.19], [0.0, 0.01, 29.55]], "relaxed_positions_A": [[1.66, 0.96, 8.01], [-1.66, 2.87, 7.87], [1.66, 2.87, 9.9], [1.66, 0.96, 10.22], [1.66, 0.96, 12.13], [0.0, 0.0, 13.12], [0.0, 1.92, 14.12], [0.0, 1.92, 16.03], [0.0, 0.0, 16.32], [0.0, 1.92, 18.31], [0.0, 0.0, 18.31], [0.0, 0.0, 20.3], [0.0, 1.92, 20.6], [-0.0, 1.92, 22.51], [-0.0, 0.0, 23.5], [1.66, 0.96, 24.5], [1.66, 0.96, 26.44], [1.66, 2.88, 26.7], [0.01, 1.92, 52.59], [0.01, 0.0, 50.94], [0.01, 1.92, 49.29], [3.32, 0.01, 45.97], [-0.0, 1.92, 44.31], [3.32, 0.01, 42.65], [-0.0, 1.93, 39.43], [3.32, 0.01, 37.77], [-0.0, 1.93, 36.11], [0.0, 0.01, 32.87], [0.0, 1.92, 31.21], [0.0, 0.01, 29.56]], "largest_force_eV_per_A": 0.059}, "run_times": ["structure search with the learned potential PET-MAD and D3 (30 atoms): 61 s on 16 vCPUs (AMD EPYC).", "r²SCAN+rVV10 potentials and edges of a bulk crystal in our DFT code, 2 runs (6 to 18 atoms): 6 to 10 s each on 16 vCPUs (AMD EPYC).", "HSE06 band edges of a bulk crystal in our DFT code, 2 runs (6 to 18 atoms): 8 to 15 s each on 16 vCPUs (AMD EPYC).", "r²SCAN+rVV10 relaxation of a slab in our DFT code, 5 runs (12 to 30 atoms): 11 to 123 s each on 16 vCPUs (AMD EPYC, Intel Xeon).", "r²SCAN+rVV10 single point of a slab in our DFT code, 5 runs (12 to 30 atoms): 7 to 81 s each on 16 vCPUs (AMD EPYC, Intel Xeon)."]}